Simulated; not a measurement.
{"solid": "PdO2", "about": "A crystal that was calculated as a possible film or rival in conductors' atomic layer deposition. It may be unstable, or no solid at these temperatures. It was relaxed from a database's structure, with no shaking. No other forms were searched, so this needn't be the lowest or the usual one.", "method": "Plane-wave PAW DFT, with no Hubbard U or spin–orbit coupling. rev-vdW-DF2 made the structures, and the other functionals are single points on those. Each energy had a search for lower electronic states, and is extrapolated to no smearing. optB88-vdW is close kin to rev-vdW-DF2, so their agreement shows little, and RPBE has no dispersion, which leaves layered and molecular crystals strained or unbound. Every functional's thermal terms come from rev-vdW-DF2's harmonic phonons (by phonopy), at a fixed volume, with no electronic, magnetic or configurational entropy. Melting, sublimation and other changes of phase are ignored.", "lab_check": "This sort of solid hasn't been checked against measurements here.", "formation_in_eV_an_atom": {"from": "solid Pd and O₂ as an ideal gas at 1 bar", "static_energy": {"rev-vdW-DF2": -0.429, "r²SCAN+rVV10": -0.454, "optB88-vdW": -0.49, "RPBE": -0.108}, "agreement_on_that": "The methods agree on the sign, and range over 0.38 eV an atom, or 103% of their mean.", "enthalpy_at_298_K": {"rev-vdW-DF2": -0.417, "r²SCAN+rVV10": -0.443, "optB88-vdW": -0.478, "RPBE": -0.096}, "free_energy_at_200_°C": {"rev-vdW-DF2": -0.149, "r²SCAN+rVV10": -0.175, "optB88-vdW": -0.21, "RPBE": 0.172}, "free_energy_at_300_°C": {"rev-vdW-DF2": -0.094, "r²SCAN+rVV10": -0.119, "optB88-vdW": -0.155, "RPBE": 0.227}, "free_energy_at_400_°C": {"rev-vdW-DF2": -0.04, "r²SCAN+rVV10": -0.065, "optB88-vdW": -0.1, "RPBE": 0.281}}, "in_rev-vdW-DF2": {"space_group": "P4_2/mnm (136)", "volume_in_Å³_an_atom": 10.9, "shortest_distances_in_Å": {"O–O": 2.462, "O–Pd": 1.979, "Pd–Pd": 3.176}, "structure": {"cell": {"a_Å": 4.539, "b_Å": 4.539, "c_Å": 3.176, "alpha": 90.0, "beta": 90.0, "gamma": 90.0}, "fractional_positions": "Pd 0.5000 0.5000 0.5000; Pd 0.0000 0.0000 0.0000; O 0.1917 0.8083 0.5000; O 0.8083 0.1917 0.5000; O 0.3083 0.3083 0.0000; O 0.6917 0.6917 0.0000"}, "phonons": {"atoms_in_the_supercell": 48, "highest_in_cm⁻¹_with_no_LO–TO_splitting": 686, "zero_point_energy_in_eV_an_atom": 0.064, "entropy_at_298_K_in_J/K_a_mole_of_formula_units": 77.0}}, "moments_in_μB": {"r²SCAN+rVV10": {"largest_on_an_atom": 0.11, "net_a_formula_unit": 0.23}}, "doubts": ["All four functionals make solid Pd a weak ferromagnet, which the real metal isn't. The energies of formation count from that state.", "Only collinear magnetic orders that fit this cell were searched. Without a U these functionals describe such a salt's open d shells poorly.", "Some of these results are doubtful; see the notes after them."], "notes_on_the_results": {"doubts": ["22.0% of its modes are imaginary, down to 227i cm⁻¹, so either this structure would distort or the supercell or its k-mesh is too small. They count as 50 cm⁻¹, which makes its entropy doubtful."]}, "run_times": ["rev-vdW-DF2 relaxation of a crystal (6 atoms): 6 s on 16 vCPUs (Intel Xeon).", "rev-vdW-DF2 single point, with a search for lower electronic states (6 atoms): 11 s on 16 vCPUs (AMD EPYC).", "r²SCAN+rVV10 single point, with a search for lower electronic states (6 atoms): 30 s on 16 vCPUs (AMD EPYC).", "optB88-vdW single point, with a search for lower electronic states (6 atoms): 10 s on 16 vCPUs (AMD EPYC).", "RPBE single point, with a search for lower electronic states (6 atoms): 11 s on 16 vCPUs (Intel Xeon).", "rev-vdW-DF2 forces for phonopy's finite displacements, in the DFT code (48 atoms): 21 s on 16 vCPUs (AMD EPYC)."]}